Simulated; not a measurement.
{"material": "R3m MoS₂(0001) on R-3 CaPtF₆(01-12)", "family": "junctions of semiconductors and insulators", "design": {"substrate": "CaPtF6", "film": "MoS2 R3m", "fit": 1}, "method": "One abrupt interface between two stoichiometric slabs in vacuum, at 0 K, with the film strained to the substrate. Indices are on the axes of each space group's standard setting. Each crystal was relaxed beforehand in r²SCAN+rVV10 in VASP. The learned potential PET-MAD ranked its faces and endings, and with D3 chose the arrangement, and but for magnetic metals and some other magnets set the film's thinning and inner displacements and each slab's far face, which DFT holds as they are. r²SCAN+rVV10 in our DFT code (PAW, 480 eV, dipole correction) relaxed up to 6 Å on each side of the interface, and the same atoms of each slab alone, for up to three pairs of endings. The values are those of the pair with the highest work of separation less the cost of its two cuts, which is the potential's less what the bare slabs gain in DFT. Band edges are those of the unstrained bulk crystals in HSE06, plus any spin–orbit shift from r²SCAN in VASP, lined up by the atoms' potentials in each slab's middle, and followed to the interface along any field there.", "check_against_measurements": {"summary": "The valence offsets were compared with published measurements on 103 pairs, whatever face was measured, and the conduction offsets on 40, many of them derived from measured gaps. They were 0.91 and 0.93 eV off (root mean square). Half of the valence offsets were within 0.38 eV, but 19 missed by over 1 eV, and the worst by 3.9 eV. Sorted afterwards, those with a face that is said to be made neutral by a partly filled plane, or with a warning of a field, did no better than predicting no change, and those with a gap of over 6 eV were about 1.2 eV off. The work and the dipole are unchecked. About a fifth of the library was added after this comparison: most of its magnets, ordered alloys and semimetals, every crystal of over 24 atoms, and those with Pr, Nd or a noble gas.", "properties": {"valence offset": {"bar": "missed, with a mean error in a change of 0.92 eV, against a bar of 0.35 and 1.76 for predicting no change", "least_change_taken_as_resolved": "0.95 eV"}, "conduction offset": {"bar": "missed, with a mean error in a change of 0.70 eV, against a bar of 0.35 and 1.42 for predicting no change", "least_change_taken_as_resolved": "0.95 eV"}}}, "known_limit": "Our DFT code often warns that a k-mesh, which is shifted off Γ, lacks the crystal's symmetry. For 107 bulk crystals with that warning, the HSE06 gaps were within 0.1 eV of VASP's. Its effect on the slabs is untested.", "warnings": ["Nothing tests how far the two crystals would react in time, or whether this interface could be grown. Other faces, endings or oxygen contents can give very different values."], "substrate": {"formula": "CaPtF6", "space_group": "R-3", "lattice_lengths_A": [5.068, 5.068, 14.946], "face": "(01-12)", "cells_in_the_ending": 1, "outer_planes_before_relaxing": "F, F₂ at 1.1 Å, CaPt at 1.7 Å, F₂ at 2.4 Å", "on_the_relaxed_bare_face": "each element's outermost atom lies at a depth of 0.0 Å for F, 1.6 Å for Pt and 1.7 Å for Ca", "hse06_gap_eV": 4.65, "r2scan_rvv10_gap_without_spin_orbit_coupling_eV": 3.16, "spin_orbit_coupling_included": true, "bare_ionisation_energy_eV": 9.04, "bare_electron_affinity_eV": 4.39}, "film": {"formula": "MoS2", "space_group": "R3m", "lattice_lengths_A": [3.178, 3.178, 18.608], "face": "(0001)", "cells_in_the_ending": 1, "outer_planes_before_relaxing": "S, Mo at 1.6 Å", "on_the_relaxed_bare_face": "each element's outermost atom lies at a depth of 0.0 Å for S and 1.5 Å for Mo", "note": "The lattice lengths are the unstrained crystal's, and the bare levels the strained film's.", "hse06_gap_eV": 1.41, "r2scan_rvv10_gap_without_spin_orbit_coupling_eV": 1.02, "spin_orbit_coupling_included": true, "bare_ionisation_energy_eV": 5.72, "bare_electron_affinity_eV": 4.31}, "fit": "10 cells of MoS₂(0001) on 3 of CaPtF₆(01-12), with [10-10] along [01-1-1], in 87.8 Å² and 240 atoms; the film is strained by +5.0% and −4.3% in the plane and +0.4% along its normal", "values": {"valence_offset_eV": 3.19, "conduction_offset_eV": -0.05, "work_of_separation_J_per_m2": 0.23, "shortest_distance_across_A": 2.82, "interface_dipole_eV": -0.13, "alignment": "between types I and II, as the two conduction edges are nearly level"}, "standard_errors": {}, "definitions": {"valence_offset_eV": "The film's valence edge less the substrate's.", "conduction_offset_eV": "The film's conduction edge less the substrate's.", "work_of_separation_J_per_m2": "The energy to part the interface into two relaxed slabs, with the film still strained.", "shortest_distance_across_A": "The shortest distance between an atom of the substrate and one of the film.", "interface_dipole_eV": "How far joining raises the film's levels against the substrate's, from where a common vacuum level puts them."}, "search": ["the learned potential PET-MAD, with D3's dispersion, relaxed 32 placings, and has a work of separation of 0.33 J/m² for this one", "CaPtF₆ ends, before relaxing and in one cell of its face, in F, F₂ at 1.1 Å, CaPt at 1.7 Å, F₂ at 2.4 Å", "MoS₂ ends, before relaxing and in one cell of its face, in S, Mo at 1.6 Å"], "other_endings": [], "bonding": "shortest distance across 2.82 Å (S–F, the film's atom first); contacts within 1.17 times their covalent radii and 0.7 Å of both atoms' shortest: none", "structure": {"cell_A": [[0.0, 5.777, 0.0], [-15.203, 0.0, 0.0], [0.0, 0.0, 56.0]], "symbols": "F F F Ca Pt F F F F F F Ca Pt F F F F F F Ca Pt F F F F F F Ca Pt F F F F F F Ca Pt F F F F F F Ca Pt F F F F F F Ca Pt F F F F F F Ca Pt F F F F F F Ca Pt F F F F F F Ca Pt F F F F F F Ca Pt F F F F F F Ca Pt F F F F F F Ca Pt F F F F F F Ca Pt F F F F F F Ca Pt F F F S Mo S S Mo S S Mo S S Mo S S Mo S S Mo S S Mo S S Mo S S Mo S S Mo S S Mo S S Mo S S Mo S S Mo S S Mo S S Mo S S Mo S S Mo S S Mo S S Mo S S Mo S S Mo S S Mo S S Mo S S Mo S S Mo S S Mo S S Mo S S Mo S S Mo S S Mo S S Mo S S Mo S S Mo S S Mo S S Mo S S Mo S S Mo S S Mo S S Mo S", "substrate_atoms": 120, "positions_from_the_learned_potential_A": [[-6.67, 0.22, 6.77], [-9.07, 0.81, 7.84], [-8.25, 3.91, 7.79], [-9.99, 2.68, 8.56], [-7.51, 5.6, 8.43], [-6.79, 1.51, 9.08], [-5.95, 4.61, 9.02], [-8.35, 5.18, 10.17], [-9.25, 2.33, 10.6], [-6.61, 2.97, 11.63], [-5.78, 0.3, 11.67], [-7.6, 4.89, 12.29], [-10.14, 2.0, 12.29], [-9.43, 3.7, 12.91], [-8.57, 1.04, 12.95], [-5.92, 1.67, 14.01], [-6.75, 4.55, 14.36], [-9.17, 5.18, 15.42], [-8.31, 2.52, 15.46], [-10.14, 1.33, 16.08], [-7.6, 4.22, 16.08], [-6.89, 0.15, 16.7], [-6.04, 3.27, 16.74], [-8.46, 3.89, 17.8], [-9.28, 1.0, 18.15], [-6.63, 1.62, 19.2], [-5.78, 4.74, 19.24], [-7.59, 3.55, 19.88], [-10.14, 0.66, 19.85], [-9.41, 2.36, 20.48], [-8.6, 5.45, 20.52], [-6.01, 0.4, 21.52], [-6.8, 3.53, 22.17], [-9.23, 3.81, 23.32], [-8.34, 1.17, 22.88], [-10.2, 0.04, 23.56], [-7.66, 2.76, 23.77], [-6.94, 4.37, 24.66], [-6.1, 1.7, 24.3], [-8.57, 1.98, 25.29], [-1.6, 0.22, 6.77], [-4.0, 0.81, 7.84], [-3.18, 3.91, 7.79], [-4.93, 2.68, 8.56], [-2.44, 5.6, 8.43], [-1.72, 1.51, 9.08], [-0.89, 4.61, 9.02], [-3.29, 5.18, 10.17], [-4.18, 2.33, 10.6], [-1.55, 2.97, 11.63], [-0.71, 0.3, 11.67], [-2.53, 4.89, 12.29], [-5.07, 2.0, 12.29], [-4.36, 3.7, 12.91], [-3.5, 1.04, 12.95], [-0.86, 1.67, 14.01], [-1.68, 4.55, 14.36], [-4.1, 5.18, 15.42], [-3.24, 2.52, 15.46], [-5.07, 1.33, 16.08], [-2.53, 4.22, 16.08], [-1.83, 0.15, 16.7], [-0.97, 3.27, 16.74], [-3.39, 3.89, 17.8], [-4.21, 1.0, 18.15], [-1.56, 1.62, 19.2], [-0.71, 4.74, 19.24], [-2.52, 3.55, 19.87], [-5.07, 0.67, 19.84], [-4.37, 2.37, 20.48], [-3.55, 5.45, 20.54], [-0.94, 0.34, 21.52], [-1.81, 3.25, 22.07], [-4.18, 3.68, 23.31], [-3.39, 1.01, 23.09], [-5.32, 5.55, 23.46], [-2.6, 2.66, 23.78], [-1.79, 4.29, 24.52], [-1.02, 1.65, 24.31], [-3.38, 2.11, 25.44], [-11.74, 0.22, 6.77], [-14.14, 0.81, 7.84], [-13.32, 3.91, 7.79], [-15.06, 2.68, 8.56], [-12.58, 5.6, 8.43], [-11.85, 1.51, 9.08], [-11.02, 4.61, 9.02], [-13.42, 5.18, 10.17], [-14.32, 2.33, 10.6], [-11.68, 2.97, 11.63], [-10.84, 0.3, 11.67], [-12.67, 4.89, 12.29], [-15.2, 2.0, 12.29], [-14.49, 3.7, 12.91], [-13.64, 1.04, 12.95], [-10.99, 1.67, 14.01], [-11.81, 4.55, 14.36], [-14.23, 5.18, 15.42], [-13.38, 2.52, 15.46], [-15.2, 1.33, 16.08], [-12.67, 4.22, 16.08], [-11.96, 0.15, 16.7], [-11.1, 3.27, 16.74], [-13.52, 3.89, 17.8], [-14.35, 1.0, 18.15], [-11.7, 1.62, 19.2], [-10.84, 4.74, 19.24], [-12.66, 3.54, 19.88], [-0.01, 0.67, 19.84], [-14.51, 2.37, 20.47], [-13.67, 5.47, 20.53], [-11.02, 0.28, 21.55], [-11.85, 2.98, 21.96], [-14.22, 3.76, 22.97], [-13.52, 1.07, 23.23], [-0.18, 5.55, 23.46], [-12.73, 2.78, 23.71], [-11.92, 4.49, 24.26], [-11.24, 1.78, 24.48], [-13.63, 2.66, 25.4], [-1.26, 0.98, 49.23], [-1.27, 2.89, 47.68], [-1.27, 0.99, 46.12], [-14.94, 5.71, 43.09], [-14.94, 1.84, 41.53], [-14.94, 5.71, 39.98], [-14.94, 1.85, 36.86], [-1.26, 0.87, 35.31], [-14.94, 1.86, 33.75], [-1.25, 0.81, 30.73], [-1.26, 2.71, 29.18], [-1.27, 0.81, 27.63], [-4.31, 0.98, 49.23], [-4.31, 2.89, 47.68], [-4.31, 0.99, 46.12], [-2.78, 5.71, 43.09], [-2.78, 1.84, 41.53], [-2.78, 5.71, 39.98], [-2.78, 1.85, 36.86], [-4.3, 0.87, 35.31], [-2.78, 1.86, 33.75], [-4.31, 0.8, 30.75], [-4.3, 2.71, 29.2], [-4.31, 0.79, 27.65], [-2.79, 3.87, 49.23], [-2.79, 5.78, 47.68], [-2.79, 3.88, 46.12], [-1.26, 2.82, 43.09], [-1.26, 4.72, 41.53], [-1.26, 2.82, 39.98], [-1.26, 4.74, 36.86], [-2.78, 3.76, 35.31], [-1.26, 4.75, 33.75], [-2.78, 3.7, 30.75], [-2.78, 5.6, 29.2], [-2.79, 3.71, 27.65], [-7.35, 0.98, 49.23], [-7.35, 2.89, 47.68], [-7.35, 0.99, 46.12], [-5.82, 5.71, 43.09], [-5.82, 1.84, 41.53], [-5.82, 5.71, 39.98], [-5.82, 1.85, 36.86], [-7.34, 0.87, 35.31], [-5.82, 1.86, 33.75], [-7.36, 0.81, 30.73], [-7.35, 2.7, 29.17], [-7.33, 0.79, 27.64], [-5.83, 3.87, 49.23], [-5.83, 5.78, 47.68], [-5.83, 3.88, 46.12], [-4.3, 2.82, 43.09], [-4.3, 4.72, 41.53], [-4.3, 2.82, 39.98], [-4.3, 4.74, 36.86], [-5.82, 3.76, 35.31], [-4.3, 4.75, 33.75], [-5.83, 3.68, 30.74], [-5.83, 5.58, 29.2], [-5.81, 3.68, 27.64], [-10.39, 0.98, 49.23], [-10.39, 2.89, 47.68], [-10.39, 0.99, 46.12], [-8.86, 5.71, 43.09], [-8.86, 1.84, 41.53], [-8.86, 5.71, 39.98], [-8.86, 1.85, 36.86], [-10.38, 0.87, 35.31], [-8.86, 1.86, 33.75], [-10.4, 0.81, 30.71], [-10.39, 2.71, 29.15], [-10.38, 0.8, 27.6], [-8.87, 3.87, 49.23], [-8.87, 5.78, 47.68], [-8.87, 3.88, 46.12], [-7.34, 2.82, 43.09], [-7.34, 4.72, 41.53], [-7.34, 2.82, 39.98], [-7.34, 4.74, 36.86], [-8.86, 3.76, 35.31], [-7.34, 4.75, 33.75], [-8.88, 3.69, 30.72], [-8.87, 5.59, 29.17], [-8.86, 3.7, 27.62], [-13.43, 0.98, 49.23], [-13.43, 2.89, 47.68], [-13.43, 0.99, 46.12], [-11.9, 5.71, 43.09], [-11.9, 1.84, 41.53], [-11.9, 5.71, 39.98], [-11.9, 1.85, 36.86], [-13.42, 0.87, 35.31], [-11.9, 1.86, 33.75], [-13.41, 0.8, 30.71], [-13.42, 2.7, 29.16], [-13.43, 0.79, 27.61], [-11.91, 3.87, 49.23], [-11.91, 5.78, 47.68], [-11.91, 3.88, 46.12], [-10.38, 2.82, 43.09], [-10.38, 4.72, 41.53], [-10.38, 2.82, 39.98], [-10.38, 4.74, 36.86], [-11.9, 3.76, 35.31], [-10.38, 4.75, 33.75], [-11.91, 3.69, 30.71], [-11.91, 5.59, 29.16], [-11.91, 3.69, 27.6], [-14.95, 3.87, 49.23], [-14.95, 5.78, 47.68], [-14.95, 3.88, 46.12], [-13.42, 2.82, 43.09], [-13.42, 4.72, 41.53], [-13.42, 2.82, 39.98], [-13.42, 4.74, 36.86], [-14.94, 3.76, 35.31], [-13.42, 4.75, 33.75], [-14.93, 3.69, 30.72], [-14.94, 5.59, 29.17], [-14.96, 3.7, 27.62]], "relaxed_positions_A": [[-6.67, 0.22, 6.77], [-9.07, 0.81, 7.84], [-8.25, 3.91, 7.79], [-9.99, 2.68, 8.56], [-7.51, 5.6, 8.43], [-6.79, 1.51, 9.08], [-5.95, 4.61, 9.02], [-8.35, 5.18, 10.17], [-9.25, 2.33, 10.6], [-6.61, 2.97, 11.63], [-5.78, 0.3, 11.67], [-7.6, 4.89, 12.29], [-10.14, 2.0, 12.29], [-9.43, 3.7, 12.91], [-8.57, 1.04, 12.95], [-5.92, 1.67, 14.01], [-6.75, 4.55, 14.36], [-9.17, 5.18, 15.42], [-8.31, 2.52, 15.46], [-10.14, 1.33, 16.08], [-7.6, 4.22, 16.08], [-6.89, 0.15, 16.7], [-6.04, 3.27, 16.74], [-8.46, 3.89, 17.8], [-9.28, 1.0, 18.15], [-6.63, 1.62, 19.2], [-5.78, 4.74, 19.24], [-7.58, 3.55, 19.88], [-10.14, 0.66, 19.85], [-9.42, 2.37, 20.42], [-8.57, 5.47, 20.46], [-5.96, 0.38, 21.54], [-6.83, 3.61, 22.1], [-9.3, 3.97, 23.22], [-8.43, 1.29, 22.67], [-10.19, 0.28, 23.7], [-7.78, 2.83, 23.64], [-7.05, 4.4, 24.57], [-6.25, 1.74, 24.14], [-8.79, 1.96, 25.04], [-1.6, 0.22, 6.77], [-4.0, 0.81, 7.84], [-3.18, 3.91, 7.79], [-4.93, 2.68, 8.56], [-2.44, 5.6, 8.43], [-1.72, 1.51, 9.08], [-0.89, 4.61, 9.02], [-3.29, 5.18, 10.17], [-4.18, 2.33, 10.6], [-1.55, 2.97, 11.63], [-0.71, 0.3, 11.67], [-2.53, 4.89, 12.29], [-5.07, 2.0, 12.29], [-4.36, 3.7, 12.91], [-3.5, 1.04, 12.95], [-0.86, 1.67, 14.01], [-1.68, 4.55, 14.36], [-4.1, 5.18, 15.42], [-3.24, 2.52, 15.46], [-5.07, 1.33, 16.08], [-2.53, 4.22, 16.08], [-1.83, 0.15, 16.7], [-0.97, 3.27, 16.74], [-3.39, 3.89, 17.8], [-4.21, 1.0, 18.15], [-1.56, 1.62, 19.2], [-0.71, 4.74, 19.24], [-2.51, 3.55, 19.88], [-5.07, 0.67, 19.84], [-4.38, 2.38, 20.45], [-3.53, 5.47, 20.49], [-0.83, 0.29, 21.57], [-1.76, 3.2, 21.99], [-4.19, 3.73, 23.14], [-3.45, 1.02, 22.94], [-5.3, 5.59, 23.57], [-2.66, 2.64, 23.66], [-1.86, 4.27, 24.39], [-1.14, 1.58, 24.22], [-3.57, 2.1, 25.25], [-11.74, 0.22, 6.77], [-14.14, 0.81, 7.84], [-13.32, 3.91, 7.79], [-15.06, 2.68, 8.56], [-12.58, 5.6, 8.43], [-11.85, 1.51, 9.08], [-11.02, 4.61, 9.02], [-13.42, 5.18, 10.17], [-14.32, 2.33, 10.6], [-11.68, 2.97, 11.63], [-10.84, 0.3, 11.67], [-12.67, 4.89, 12.29], [-15.2, 2.0, 12.29], [-14.49, 3.7, 12.91], [-13.64, 1.04, 12.95], [-10.99, 1.67, 14.01], [-11.81, 4.55, 14.36], [-14.23, 5.18, 15.42], [-13.38, 2.52, 15.46], [-15.2, 1.33, 16.08], [-12.67, 4.22, 16.08], [-11.96, 0.15, 16.7], [-11.1, 3.27, 16.74], [-13.52, 3.89, 17.8], [-14.35, 1.0, 18.15], [-11.7, 1.62, 19.2], [-10.84, 4.74, 19.24], [-12.65, 3.55, 19.91], [0.0, 0.66, 19.84], [-14.5, 2.37, 20.43], [-13.59, 5.54, 20.42], [-10.94, 0.24, 21.57], [-11.72, 2.81, 21.9], [-14.1, 3.98, 22.47], [-13.68, 1.27, 23.14], [-0.09, 5.49, 23.61], [-12.82, 2.97, 23.52], [-11.98, 4.67, 23.96], [-11.52, 1.93, 24.52], [-14.01, 3.32, 24.99], [-1.28, 1.0, 49.24], [-1.28, 2.9, 47.69], [-1.28, 1.0, 46.14], [-14.96, 5.72, 43.1], [-14.96, 1.85, 41.55], [-14.96, 5.73, 40.0], [-14.96, 1.87, 36.88], [-1.28, 0.89, 35.32], [-14.96, 1.87, 33.77], [-1.27, 0.79, 30.71], [-1.29, 2.7, 29.16], [-1.3, 0.79, 27.61], [-4.32, 1.0, 49.24], [-4.32, 2.9, 47.69], [-4.32, 1.0, 46.14], [-2.8, 5.72, 43.1], [-2.8, 1.85, 41.55], [-2.8, 5.73, 40.0], [-2.8, 1.87, 36.88], [-4.32, 0.89, 35.32], [-2.8, 1.87, 33.77], [-4.33, 0.79, 30.72], [-4.32, 2.69, 29.16], [-4.33, 0.78, 27.63], [-2.8, 3.89, 49.24], [-2.8, 5.79, 47.69], [-2.8, 3.89, 46.14], [-1.28, 2.83, 43.1], [-1.28, 4.74, 41.55], [-1.28, 2.84, 40.0], [-1.28, 4.76, 36.88], [-2.8, 3.78, 35.32], [-1.28, 4.76, 33.77], [-2.8, 3.68, 30.72], [-2.8, 5.58, 29.18], [-2.81, 3.69, 27.63], [-7.36, 1.0, 49.24], [-7.37, 2.9, 47.69], [-7.36, 1.0, 46.14], [-5.84, 5.72, 43.1], [-5.84, 1.85, 41.55], [-5.84, 5.73, 40.0], [-5.84, 1.87, 36.88], [-7.36, 0.89, 35.32], [-5.84, 1.87, 33.77], [-7.38, 0.8, 30.69], [-7.36, 2.69, 29.13], [-7.34, 0.78, 27.59], [-5.84, 3.89, 49.24], [-5.84, 5.79, 47.69], [-5.84, 3.89, 46.14], [-4.32, 2.83, 43.1], [-4.32, 4.74, 41.55], [-4.32, 2.84, 40.0], [-4.32, 4.76, 36.88], [-5.84, 3.78, 35.32], [-4.32, 4.76, 33.77], [-5.86, 3.67, 30.7], [-5.84, 5.58, 29.17], [-5.82, 3.68, 27.6], [-10.4, 1.0, 49.24], [-10.41, 2.9, 47.69], [-10.41, 1.0, 46.14], [-8.88, 5.72, 43.1], [-8.88, 1.85, 41.55], [-8.88, 5.73, 40.0], [-8.88, 1.87, 36.88], [-10.4, 0.89, 35.32], [-8.88, 1.87, 33.77], [-10.41, 0.8, 30.66], [-10.4, 2.7, 29.1], [-10.4, 0.78, 27.55], [-8.88, 3.89, 49.24], [-8.89, 5.79, 47.69], [-8.88, 3.89, 46.14], [-7.36, 2.83, 43.1], [-7.36, 4.74, 41.55], [-7.36, 2.84, 40.0], [-7.36, 4.76, 36.88], [-8.88, 3.78, 35.32], [-7.36, 4.76, 33.77], [-8.89, 3.68, 30.67], [-8.88, 5.59, 29.12], [-8.87, 3.69, 27.57], [-13.45, 1.0, 49.24], [-13.45, 2.9, 47.69], [-13.45, 1.0, 46.14], [-11.92, 5.72, 43.1], [-11.92, 1.85, 41.55], [-11.92, 5.73, 40.0], [-11.92, 1.87, 36.88], [-13.44, 0.89, 35.32], [-11.92, 1.87, 33.77], [-13.43, 0.8, 30.67], [-13.45, 2.7, 29.12], [-13.46, 0.79, 27.57], [-11.92, 3.89, 49.24], [-11.93, 5.79, 47.69], [-11.93, 3.89, 46.14], [-10.4, 2.83, 43.1], [-10.4, 4.74, 41.55], [-10.4, 2.84, 40.0], [-10.4, 4.76, 36.88], [-11.92, 3.78, 35.32], [-10.4, 4.76, 33.77], [-11.92, 3.69, 30.66], [-11.93, 5.59, 29.11], [-11.93, 3.68, 27.56], [-14.97, 3.89, 49.24], [-14.97, 5.79, 47.69], [-14.97, 3.89, 46.14], [-13.44, 2.83, 43.1], [-13.44, 4.74, 41.55], [-13.44, 2.84, 40.0], [-13.44, 4.76, 36.88], [-14.96, 3.78, 35.32], [-13.44, 4.76, 33.77], [-14.95, 3.68, 30.69], [-14.97, 5.59, 29.15], [-14.99, 3.69, 27.61]], "largest_force_eV_per_A": 0.048}, "notes_on_the_results": {"warnings": ["Alone, the slab of CaPtF₆ has rearranged, moving an atom of F by 1.4 Å, much as in the joined cell. Its bare levels are that slab's, and the work is measured against it."]}, "run_times": ["structure search with the learned potential PET-MAD and D3 (240 atoms): 501 s on 16 vCPUs (AMD EPYC).", "r²SCAN+rVV10 potentials and edges of a bulk crystal in our DFT code, 2 runs (3 to 8 atoms): 9 to 10 s each on 16 vCPUs (AMD EPYC, Intel Xeon).", "HSE06 band edges of a bulk crystal in our DFT code, 2 runs (3 to 8 atoms): 7 to 17 s each on 16 vCPUs (AMD EPYC).", "r²SCAN+rVV10 relaxation of a slab in our DFT code, 3 runs (120 to 240 atoms): 140 to 2,603 s each on 16 vCPUs (Intel Xeon).", "r²SCAN+rVV10 single point of a slab in our DFT code, 3 runs (120 to 240 atoms): 36 to 575 s each on 16 vCPUs (Intel Xeon)."]}